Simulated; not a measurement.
{"film": "amorphous In–Ga–Zn oxide (In:Ga:Zn = 5:1:6)", "defect": "one added F", "series": "Added F atoms in amorphous In–Ga–Zn oxide (In:Ga:Zn = 5:1:6), from site to site", "method": "Plane-wave PAW DFT in our DFT code, at the one k-point (¼, ¼, ¼) and at the film's own fixed lattice. r²SCAN found the structures, with the middle of a smooth cutoff at 330 eV in the searches and then at 540 eV. HSE06, DD-PBE0 and HISS are single points at those structures, at 510 eV. DD-PBE0 has 1/ε∞ = 0.256 of exact exchange, by the film's calculated ε∞, and HISS is a double range-separated hybrid. An even number of electrons was relaxed without spin, and then tested for a lower magnetic state in r²SCAN, but not in the hybrids. \"HSE06, relaxed\" is no single point, but has each structure converged again in HSE06. At each charge DFT relaxed starting structures about the site. Where a first round of those gave a form of the wanted sort, with an even number of electrons, a learned potential proposed more. The lowest form of that sort was taken, which needn't be the lowest in the cell. Where hops were searched, it then settled, step by step, into any lower minimum that it reaches with its charge kept, either over less than 0.2 eV or, if that minimum is no hop away, by a way no higher than its lowest hop. The film wasn't annealed about it. Only the ion F⁻ was searched, between the film's atoms or in the place of an O that it pushes out. The first starts lay within about 3.5 Å of the chosen O, and were followed wherever they relaxed to. A hop moves the defect by over 1.5 Å, or changes which anions are bonded to each other. It keeps its charge all the way, and in r²SCAN has a barrier back of at least 0.15 eV. Ways on which the charge leaves for a band weren't aimed at, and don't count. A move of under 2.5 Å counts only if the ion both loses a metal and gains one. Changing places with an O was hardly searched. A hop may only cross the void that it's in, and leaving that can take several times as much, so the lowest doesn't show how mobile it is. A hop's barrier is r²SCAN's highest saddle over the start, with no zero-point energy or correction for images. Where it has several, those within 0.1 eV of that one were tested too, and some lower ones, as where its prefactor is large. Its rate adds the waiting time over any of them that lengthens the wait by a quarter or more in some method. An untested one may still be the slowest. A rate is along that one way, and counts no time in any minimum but the start. A hop's end may fall further. A single hop may be undone, so these aren't the activation energies of diffusion. Climbing-image nudged elastic bands (NEBs) ran towards the likeliest neighbouring minima. A saddle was sought at each hump, and any that converged was relaxed down both sides, until saddles, or NEBs with no hump, joined the two ends, or a few rounds had run. The lowest hops found are given, with each sort of end in turn. Rates are from harmonic transition-state theory with quantum modes and no thermal expansion, times Skodje and Truhlar's tunnelling factor for a parabolic barrier. A prefactor is one saddle's rate divided by exp(−barrier/kT), so it includes the zero-point energy, which the barrier leaves out. Every method's rate has r²SCAN's prefactor, in which any other mode within 15 cm⁻¹ of zero counts as 15. The modes are the whole cell's, at the lower cutoff. Structures and charges are r²SCAN's. A way that was still unjoined after a few rounds of NEBs was dropped, unless those put it under every joined hop, in which case more were run. In, Ga and Zn count as bonded to O, F or N within 2.65, 2.35 and 2.5 Å, and to Cl within 0.35 more. Two anions are bonded within 2.1 Å, or 2.3 with Cl. A metal's count of O leaves out an added O₂. Its bond to O is broken or made if it passes that length by 0.15 Å on both sides.", "film's_making": "The film is modelled by 7 cubic, periodic and stoichiometric cells of 162 atoms, with no surface and no hydrogen of their own. A learned potential cooled each from a melt, at 10 K/ps from 1,900 to 700 K, at no pressure. 1 more of this film's cells was dropped for beginning to crystallise. r²SCAN relaxed the cells to zero pressure, though a cube keeps a shear stress of about 1 GPa, and aged them: it put a vacancy (neutral, and +2) or a proton at each O, or a hydride beside each metal atom, relaxed, undid that and relaxed again, and kept any form that was over 0.04 eV lower with no O–O or metal–metal bond. A wider search can still find lower ones. A sputtered or ALD film isn't made so, and its structure may differ.", "known_errors": "At 14 sites of seven such defects in two compositions, r²SCAN's search was repeated with about twice the starts and paths. Two, of F and Cl in an O's place, found lower starts and hadn't ended. Of the others' 14 lowest barriers, eight stayed within 0.05 eV, and six fell, by 3 to 23%, so a lower hop is often missed. Converged again in cells four times as large, in r²SCAN at the lower cutoff, 13 barriers moved by 0.06 eV (root mean square; 4% of their mean), and one of them by about 20%. Another, which moves 26 atoms, didn't converge there. At the same structures, 94 r²SCAN barriers, none of them O₂'s, differed in VASP by 0.05 eV (root mean square; 4% of their mean), and the oxide ion's by 9%. Against the RPA at the same structures, 131 barriers of F, Cl, N₂ and the oxide ion differed by 8% in r²SCAN, 4% in HSE06, 5% in DD-PBE0 and 14% in HISS (root mean squares, over their mean of 1.3 eV). These defects' prefactors weren't tested, and nor was the harmonic approximation.", "lab_check": "We know of no measured barrier or rate that is surely this defect's, so these values are unchecked.", "cell": {"atoms": "In30 Ga6 Zn36 O90", "side_Å": 12.66, "film's_density_g/cm³": 6.14}, "site": "cell 1, site 149, an O that was chosen at random, apart from its cell's others", "charges": [{"charge": "−1", "start": {"it_is": "a fluoride ion", "its_anions": [{"atom": "F", "its_metals_(and_how_many_O_each_has)": "Zn at 2.12 Å (4 O), In at 2.12 Å (5 O)", "Bader_charge_e": -0.79}]}, "search": "21 relaxations at neighbouring places, 15 NEBs and 25 saddles, some of which may be the same", "hops": [{"hop": "F moves to another place", "its_move_Å": 2.69, "its_metals": {"kept": "none", "lost": "InZn", "gained": "InZn"}, "saddles_on_the_way": 1, "film's_change": {"furthest_move": "F by 2.69 Å", "move_over_0.5_Å": "1 F, 2 O and 2 Zn", "bonds_broken": "1 In–O and 5 Zn–O", "bonds_made": "1 In–O and 2 Zn–O"}, "saddle": {"its_unstable_mode_moves_most": "F", "its_anions": [{"atom": "F", "its_metals_(and_how_many_O_each_has)": "Zn at 2.22 Å (3 O), In at 2.27 Å (5 O), In at 2.50 Å (5 O)", "Bader_charge_e": -0.81}], "atoms_within_3.5_Å_of_the_moving_F_xyz": "F 0.00 0.00 0.00; Zn 1.11 -1.58 -1.11; In -1.81 0.87 -1.06; In -0.66 1.36 1.99; O -2.31 0.47 1.04; O -0.13 2.26 -1.28; O 2.47 -0.25 -1.21; O 0.37 -2.80 0.04; O -0.05 -0.58 2.85; In 1.24 1.05 -2.47; O -0.70 0.19 -2.88; Zn 3.12 0.15 0.63; In 0.52 -2.40 2.04; O 2.40 -1.36 1.74", "imaginary_wavenumber_cm⁻¹": 75}, "end": {"it_is": "a fluoride ion", "its_anions": [{"atom": "F", "its_metals_(and_how_many_O_each_has)": "Zn at 2.10 Å (3 O), In at 2.22 Å (5 O)", "Bader_charge_e": -0.83}]}, "end_over_the_start_eV": {"r²SCAN": 0.04, "HSE06": 0.06, "DD-PBE0": 0.06, "HISS": 0.14, "HSE06, relaxed": 0.06}, "barrier_eV": {"r²SCAN": 0.36, "HSE06": 0.39, "DD-PBE0": 0.39, "HISS": 0.46, "HSE06, relaxed": 0.39}, "barrier's_range_across_methods": {"eV": 0.09, "percent_of_their_mean": 23}, "repeats": [{"method": "r²SCAN in VASP 6.6.1, with its usual PAW potentials (In_d, Ga_d, Zn, O and F), at 600 eV and at the same k-point and structures. Where a filled level lies within 0.5 eV of the conduction edge, the lower of a singlet and a triplet is taken. A charged cell's PBEsol start warns of BRMIX, as it begins from neutral atoms.", "barrier_eV": 0.35}], "zero-point_change_eV": -0.02, "rates": {"100 °C": {"prefactor_THz": 4.5, "log10_of_the_rate_per_second": {"r²SCAN": 7.8, "HSE06": 7.4, "DD-PBE0": 7.3, "HISS": 6.5, "HSE06, relaxed": 7.4}, "range_in_decades": 1.3}, "250 °C": {"prefactor_THz": 4.2, "log10_of_the_rate_per_second": {"r²SCAN": 9.1, "HSE06": 8.9, "DD-PBE0": 8.8, "HISS": 8.2, "HSE06, relaxed": 8.9}, "range_in_decades": 0.9}, "400 °C": {"prefactor_THz": 4.1, "log10_of_the_rate_per_second": {"r²SCAN": 9.9, "HSE06": 9.7, "DD-PBE0": 9.7, "HISS": 9.2, "HSE06, relaxed": 9.7}, "range_in_decades": 0.7}}}, {"hop": "F moves to another place", "its_move_Å": 2.21, "its_metals": {"kept": "Zn", "lost": "In", "gained": "In2"}, "saddles_on_the_way": 1, "film's_change": {"furthest_move": "F by 2.21 Å", "move_over_0.5_Å": "1 F, 3 O and 3 Zn", "bonds_broken": "1 In–O and 4 Zn–O", "bonds_made": "3 In–O and 2 Zn–O"}, "saddle": {"its_unstable_mode_moves_most": "F", "its_anions": [{"atom": "F", "its_metals_(and_how_many_O_each_has)": "Zn at 1.96 Å (4 O)", "Bader_charge_e": -0.82}], "atoms_within_3.5_Å_of_the_moving_F_xyz": "F 0.00 0.00 0.00; Zn 1.31 -1.44 0.20; O -1.88 0.56 -1.67; O 0.37 2.59 0.28; In -2.23 -0.03 1.56; O 0.70 -2.03 -1.69; In 1.06 1.98 -1.56; In 1.26 1.58 1.86; O 1.96 -0.41 1.91; O -0.49 0.60 2.67; In -0.50 -0.66 -2.83; Zn 0.21 -1.32 2.64; O 0.65 -2.93 1.32; Zn -1.51 2.92 0.08; O 1.06 0.71 -3.22", "imaginary_wavenumber_cm⁻¹": 152}, "end": {"it_is": "a fluoride ion", "its_anions": [{"atom": "F", "its_metals_(and_how_many_O_each_has)": "Zn at 2.04 Å (4 O), In at 2.13 Å (4 O), In at 2.44 Å (5 O)", "Bader_charge_e": -0.81}]}, "end_over_the_start_eV": {"r²SCAN": 0.32, "HSE06": 0.42, "DD-PBE0": 0.43, "HISS": 0.53, "HSE06, relaxed": 0.42}, "barrier_eV": {"r²SCAN": 0.68, "HSE06": 0.73, "DD-PBE0": 0.73, "HISS": 0.79, "HSE06, relaxed": 0.74}, "barrier's_range_across_methods": {"eV": 0.11, "percent_of_their_mean": 16}, "zero-point_change_eV": 0.0, "rates": {"100 °C": {"prefactor_THz": 1.7, "log10_of_the_rate_per_second": {"r²SCAN": 3.1, "HSE06": 2.4, "DD-PBE0": 2.4, "HISS": 1.6, "HSE06, relaxed": 2.3}, "range_in_decades": 1.5}, "250 °C": {"prefactor_THz": 1.7, "log10_of_the_rate_per_second": {"r²SCAN": 5.7, "HSE06": 5.2, "DD-PBE0": 5.2, "HISS": 4.6, "HSE06, relaxed": 5.1}, "range_in_decades": 1.1}, "400 °C": {"prefactor_THz": 1.7, "log10_of_the_rate_per_second": {"r²SCAN": 7.2, "HSE06": 6.8, "DD-PBE0": 6.8, "HISS": 6.3, "HSE06, relaxed": 6.7}, "range_in_decades": 0.9}}}], "barriers_of_the_other_hops_that_were_found,_in_r²SCAN_at_the_lower_cutoff_eV": [1.32, 2.04, 2.33]}], "note_on_the_runs": "A run of rough relaxations has up to four, with the time of all and the steps of the longest.", "run_times": ["rough r²SCAN relaxations of a search, in our DFT code, 6 runs (163 atoms): 316 to 601 s each on 4 vCPUs (AMD EPYC, Intel Xeon).", "rough r²SCAN bands, with their saddles and descents, in our DFT code, 15 runs (163 atoms): 444 to 8,223 s each on 4 vCPUs (AMD EPYC, Intel Xeon).", "r²SCAN saddle search and single point, in our DFT code, 2 runs (163 atoms): 235 to 242 s each on 8 vCPUs (AMD EPYC).", "single points in HSE06, DD-PBE0, HISS, with the search for lower states, in our DFT code, 4 runs (163 atoms): 37 to 55 s each on one H100.", "HSE06 saddle search and single point, in our DFT code, 2 runs (163 atoms): 38 to 50 s each on one H100.", "r²SCAN relaxation and single point, in our DFT code, 2 runs (163 atoms): 209 to 223 s each on 8 vCPUs (AMD EPYC).", "HSE06 relaxation and single point, in our DFT code, 2 runs (163 atoms): 26 to 28 s each on one H100.", "the whole cell's rough r²SCAN force constants, by finite differences, in our DFT code, 3 runs (163 atoms): 191 to 201 s each on one H100."]}